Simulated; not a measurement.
{"solid": "PtP2", "about": "A crystal that was tested as a rival to conductors in their atomic layer deposition. It may be unstable, or no solid at these temperatures. It was relaxed from a database's structure, with no shaking. No other forms were searched, so this needn't be the lowest or the usual one.", "method": "Plane-wave PAW DFT, with no Hubbard U or spin–orbit coupling. rev-vdW-DF2 made the structures, and the other functionals are single points on those. Each energy had a search for lower electronic states, and is extrapolated to no smearing. optB88-vdW is close kin to rev-vdW-DF2, so their agreement shows little, and RPBE has no dispersion, which leaves layered and molecular crystals strained or unbound. Every functional's thermal terms come from rev-vdW-DF2's harmonic phonons (by phonopy), at a fixed volume, with no electronic, magnetic or configurational entropy. Melting, sublimation and other changes of phase are ignored.", "lab_check": "This sort of solid hasn't been checked against measurements here.", "formation_in_eV_an_atom": {"from": "solid Pt and black phosphorus", "static_energy": {"rev-vdW-DF2": -0.717, "r²SCAN+rVV10": -0.799, "optB88-vdW": -0.688, "RPBE": -0.695}, "agreement_on_that": "The methods agree on the sign, and range over 0.11 eV an atom, or 15% of their mean.", "enthalpy_at_298_K": {"rev-vdW-DF2": -0.712, "r²SCAN+rVV10": -0.794, "optB88-vdW": -0.683, "RPBE": -0.691}, "free_energy_at_200_°C": {"rev-vdW-DF2": -0.673, "r²SCAN+rVV10": -0.755, "optB88-vdW": -0.644, "RPBE": -0.652}, "free_energy_at_300_°C": {"rev-vdW-DF2": -0.665, "r²SCAN+rVV10": -0.747, "optB88-vdW": -0.636, "RPBE": -0.643}, "free_energy_at_400_°C": {"rev-vdW-DF2": -0.656, "r²SCAN+rVV10": -0.738, "optB88-vdW": -0.627, "RPBE": -0.634}}, "in_rev-vdW-DF2": {"space_group": "Pa-3 (205)", "volume_in_Å³_an_atom": 15.8, "shortest_distances_in_Å": {"P–P": 2.198, "P–Pt": 2.411}, "structure": {"cell": {"a_Å": 5.745, "b_Å": 5.745, "c_Å": 5.745, "alpha": 90.0, "beta": 90.0, "gamma": 90.0}, "fractional_positions": "P 0.3896 0.3896 0.3896; P 0.1104 0.6104 0.8896; P 0.8896 0.1104 0.6104; P 0.6104 0.8896 0.1104; P 0.6104 0.6104 0.6104; P 0.8896 0.3896 0.1104; P 0.1104 0.8896 0.3896; P 0.3896 0.1104 0.8896; Pt 0.0000 0.0000 0.0000; Pt 0.5000 0.0000 0.5000; Pt 0.5000 0.5000 0.0000; Pt 0.0000 0.5000 0.5000"}, "phonons": {"atoms_in_the_supercell": 24, "highest_in_cm⁻¹_with_no_LO–TO_splitting": 501, "zero_point_energy_in_eV_an_atom": 0.054, "entropy_at_298_K_in_J/K_a_mole_of_formula_units": 65.3}}, "Kohn–Sham_gap_in_eV_on_the_k-mesh,_which_can_miss_the_band_edges_or_a_crossing": {"rev-vdW-DF2": 1.04, "r²SCAN+rVV10": 1.29, "optB88-vdW": 1.03, "RPBE": 1.08}, "run_times": ["rev-vdW-DF2 relaxation of a crystal (12 atoms): 10 s on 16 vCPUs (AMD EPYC).", "rev-vdW-DF2 single point, with a search for lower electronic states (12 atoms): 10 s on 16 vCPUs (AMD EPYC).", "r²SCAN+rVV10 single point, with a search for lower electronic states (12 atoms): 16 s on 16 vCPUs (AMD EPYC).", "optB88-vdW single point, with a search for lower electronic states (12 atoms): 10 s on 16 vCPUs (AMD EPYC).", "RPBE single point, with a search for lower electronic states (12 atoms): 8 s on 16 vCPUs (AMD EPYC).", "rev-vdW-DF2 forces for phonopy's finite displacements, in the DFT code (24 atoms): 21 s on 16 vCPUs (AMD EPYC)."]}